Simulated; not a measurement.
{"property": "cleavage", "host": "C", "host_structure": "graphitic", "plane": "(1 1 -2 0)", "series": ["The cleavage of graphitic C", "The cleavage of graphitic crystals on (1 1 -2 0)"], "definition": "The work of separation is the energy to part the crystal at a cut, per unit area, and so is the sum of the two new faces' energies. The rigid one moves the two sides apart with no atom relaxed, and the traction is its slope with the opening. The cut is the one with the lowest relaxed work that was found in the plane's own cell, and the lowest work also counts any wider cell that was searched. Griffith's toughness is the stress intensity at which a sharp mode-I crack on this plane releases the lowest work, by anisotropic elasticity in plane strain. It is given as a range over the directions of the crack's front. It leaves out lattice trapping and plastic flow, so a ductile metal's real toughness is far higher. The z axis is the plane's normal, so a slab's upper face is (1 1 -2 0).", "method": "r²SCAN+rVV10 in VASP 6.6.1 (a patched build), on 52 atoms that are 16.0 Å thick, in a cell of 4.25 × 6.67 Å, with about 12.5 Å of vacuum once they're apart. The learned potential PET-MAD ranked 6 cuts of the plane's own cell, and searched the lowest for other forms, in 132 relaxations from shakes and bursts of heat. No wider cell was searched. r²SCAN+rVV10 then relaxed the starts that are listed, and every value and structure here is DFT's. No atom was added or removed, and a reconstruction of a longer period would be missed. Proposed forms in which a layer peels off, or a whole dense plane of a clean face slides onto other sites, were left out, since in a metastable crystal they begin another phase. The slab's middle, with 12 of its atoms, was held as in the crystal. The rest was relaxed on 32 k-points, and the energy is on 72 k-points, with Methfessel–Paxton smearing of 0.2 eV and, where its faces differ, a dipole correction. A relaxation had that only if the slab has a gap and its two vacuum levels differ by over 1 eV. The closed cell has the same points in the plane, and its cut was opened by lengthening its third vector, with fewer points along that as it opens, which can move the curve's tail by up to 3% of the work. All values are from plane waves to 600 eV and the PAW dataset C_GW_new. Stresses were corrected for the basis's Pulay stress. Moments, parallel on each face, were tried on the atoms that lose bonds, in the rigid cut and in any low slab with a gap under 0.6 eV. A magnetic state is given if it's over 4 meV lower, so where moments are just setting in, a traction can be too high by a few per cent of the peak. rev-vdW-DF2 and optB88-vdW repeated the key energies, and the traction at r²SCAN+rVV10's peak, as single points on its structures, strained to their own lattices. The other functionals had the starting moments of r²SCAN+rVV10's magnetic states, and tried no others. Bader's charges are from critic2. Its grid moves them by up to 0.05 e among the perfect crystal's like atoms, whose mean is given. Neighbours are listed out to 1.73 Å, or to 1.22 times the nearest one's distance if that is more, and gaps are those on the k-mesh. There is no spin–orbit coupling, zero-point motion or temperature.", "known_errors": "On the cases calculated so far, the main method missed its check against published measurements, most of them taken from abstracts or at second hand: Griffith's toughness was off by 31% (0.18 MPa√m) at the median of 37 measured planes of brittle crystals, and too low in 25, and the order was right in 92% of the pairs whose measurements differ by over 30%. The plane of lowest toughness was one that is seen to cleave most readily in 36 of 47 crystals. In a sample of planes, a finer k-mesh or a thicker slab moved the work by under 1%, but by 3% where a face reconstructs deeply. Single points in a second code, our DFT code, on the same structures gave most works within 2%, and all within about 4%. With dispersion a slab still attracts its images: twice the vacuum raised such functionals' works by up to 0.013 J/m², which is 3% of a layered crystal's. A harder search of the wider cells was then added wherever a wider form competes, except in metallic elements, but such a plane may have a still lower one. The traction is that of the cut of the lowest rigid work, and on the learned potential another cut's peak is over 10% lower in 4% of planes. ", "doubts": ["Some of these results are doubtful; see the notes after them."], "rigid_work_of_separation_J_per_m2": {"r2SCAN+rVV10": 13.06, "rev-vdW-DF2": 12.26, "optB88-vdW": 12.08}, "relaxed_work_of_separation_J_per_m2": {"r2SCAN+rVV10": 7.07, "rev-vdW-DF2": 6.62, "optB88-vdW": 6.67}, "agreement_on_the_lowest_work": "The methods span 0.45 J/m², or 7% of their mean size.", "peak_traction_GPa": {"r2SCAN+rVV10": 117.7, "rev-vdW-DF2": 111.4, "optB88-vdW": 109.1}, "agreement_on_the_traction": "The methods span 8.6 GPa, or 8% of their mean size.", "opening_at_the_peak_r2SCAN+rVV10_ang": 0.5, "Griffith_toughness_r2SCAN+rVV10_MPa_sqrt_m": [0.99, 2.76], "stiffness_along_the_normal_r2SCAN+rVV10_GPa": 1111, "cut": {"bonds_broken_in_the_cell": "4 C–C of 1.42 Å", "outermost_atoms": "4 C on both faces", "gap_between_its_atomic_planes_ang": 1.23, "bonds_broken_per_nm2": 14.1, "rigid_work_per_broken_bond_r2SCAN+rVV10_eV": 5.78}, "perfect_crystal_r2SCAN+rVV10": {"space_group": "P6_3/mmc (194)", "conventional_cell_to_which_the_indices_refer": {"a_ang": 2.455, "c_ang": 6.667, "gamma": 120.0}, "atoms": [{"element": "C", "neighbours_ang": "3 C at 1.417", "bader_charge_e": 0.0}]}, "rigid_opening_r2SCAN+rVV10": {"columns": ["opening_ang", "energy_J_per_m2", "traction_GPa"], "rows": ["0 | 0.0 | 0.01", "0.15 | 0.622 | 74.1", "0.3 | 2.016 | 106.9", "0.45 | 3.716 | 117.2", "0.5 | 4.303 | 117.7", "0.6 | 5.472 | 115.6", "0.8 | 7.68 | 104.3", "1.05 | 10.032 | 82.2", "1.4 | 12.123 | 30.5", "1.9 | 12.723 | 4.34", "2.6 | 12.885 | 1.49", "3.6 | 12.978 | 0.62", "apart | 13.064 | –"]}, "starts_on_the_coarser_mesh_r2SCAN+rVV10": [{"start": "the rigid cut", "cut": {"bonds_broken_in_the_cell": "4 C–C of 1.42 Å", "outermost_atoms": "2 C on both faces", "shape": "it shares one atomic plane's atoms between the sides"}, "work_J_per_m2": 10.65}, {"start": "the rigid cut", "work_J_per_m2": 10.62}, {"start": "the rigid cut", "cut": {"bonds_broken_in_the_cell": "6 C–C of 1.42 Å", "outermost_atoms": "2 C on both faces", "shape": "it shares one atomic plane's atoms between the sides"}, "work_J_per_m2": 15.66}, {"start": "the potential's lowest", "cut": {"bonds_broken_in_the_cell": "4 C–C of 1.42 Å", "outermost_atoms": "2 C on both faces", "shape": "it shares one atomic plane's atoms between the sides"}, "work_J_per_m2": 10.0}, {"start": "the potential's lowest", "work_J_per_m2": 7.07, "ended": "as the one given"}, {"start": "the potential's lowest", "cut": {"bonds_broken_in_the_cell": "4 C–C of 1.42 Å", "outermost_atoms": "2 C on both faces", "shape": "it shares one atomic plane's atoms between the sides"}, "work_J_per_m2": 9.41}, {"start": "a shake of the best", "work_J_per_m2": 7.07}], "relaxed_slab_r2SCAN+rVV10": {"work_function_eV": 5.24, "outermost_atoms_of_either_face": [{"element": "C", "depth_ang": 0.0, "moved_outwards_ang": -0.36, "moved_sideways_ang": 1.08, "neighbours_ang": "1 C at 1.381, 1 C at 1.448, 1 C at 1.487", "bader_charge_e": 0.0}, {"element": "C", "depth_ang": 0.9, "moved_outwards_ang": -0.03, "moved_sideways_ang": 0.29, "neighbours_ang": "2 C at 1.404, 1 C at 1.487", "bader_charge_e": -0.05}, {"element": "C", "depth_ang": 0.91, "moved_outwards_ang": -0.04, "moved_sideways_ang": 0.29, "neighbours_ang": "1 C at 1.405, 1 C at 1.431, 1 C at 1.448", "bader_charge_e": 0.02}, {"element": "C", "depth_ang": 2.09, "moved_outwards_ang": 0.01, "moved_sideways_ang": 0.25, "neighbours_ang": "1 C at 1.398, 1 C at 1.421, 1 C at 1.448", "bader_charge_e": 0.02}, {"element": "C", "depth_ang": 2.1, "moved_outwards_ang": -0.01, "moved_sideways_ang": 0.24, "neighbours_ang": "1 C at 1.403, 1 C at 1.421, 1 C at 1.443", "bader_charge_e": 0.03}], "structure": {"cell_ang": [[4.252, 0.0, 0.0], [0.0, 6.667, 0.0], [0.0, 0.0, 27.2]], "atoms_ang": ["C 3.916 2.693 6.612", "C 4.589 3.975 6.612", "C 2.535 2.699 6.609", "C 1.717 3.970 6.609", "C 6.122 1.812 7.514", "C 6.635 4.857 7.514", "C 4.717 1.816 7.506", "C 3.788 4.852 7.506", "C 8.319 1.508 8.710", "C 8.690 5.160 8.710", "C 6.898 1.509 8.699", "C 5.859 5.159 8.699", "C 10.506 1.495 9.939", "C 10.756 5.173 9.939", "C 9.089 1.495 9.930", "C 7.920 5.174 9.930", "C 12.696 1.581 11.169", "C 12.818 5.088 11.169", "C 11.280 1.580 11.153", "C 9.982 5.089 11.153", "C 14.883 1.667 12.388", "C 14.883 5.001 12.388", "C 13.466 1.667 12.388", "C 12.048 5.001 12.388", "C 17.009 1.667 13.615", "C 17.009 5.001 13.615", "C 15.592 1.667 13.615", "C 14.174 5.001 13.615", "C 19.135 1.667 14.843", "C 19.135 5.001 14.843", "C 17.718 1.667 14.843", "C 16.301 5.001 14.843", "C 21.201 1.581 16.061", "C 21.322 5.088 16.061", "C 19.784 1.580 16.077", "C 18.487 5.089 16.077", "C 23.263 1.495 17.291", "C 23.513 5.173 17.291", "C 21.846 1.495 17.300", "C 20.677 5.174 17.300", "C 25.328 1.508 18.520", "C 25.700 5.160 18.520", "C 23.907 1.509 18.531", "C 22.868 5.159 18.531", "C 27.384 1.812 19.716", "C 27.896 4.857 19.716", "C 25.979 1.816 19.724", "C 25.049 4.852 19.724", "C 29.430 2.693 20.618", "C 30.103 3.975 20.618", "C 28.049 2.699 20.621", "C 27.231 3.970 20.621"]}}, "notes_on_the_results": {"doubts": ["The clean slab's relaxation reaches its held middle, whose bonds changed by up to 1.8% and whose forces reach 1.2 eV/Å. So a thicker slab may give a lower work.", "Even in the plane's own cell, the clean faces are a reconstruction that the search found, and which may need heat to form. Relaxed as they were cut, their work without spin is 3.55 J/m², or 50%, higher."]}, "run_times": ["r²SCAN+rVV10 relaxation of the crystal, in VASP (4 atoms): 260 s on 16 vCPUs (AMD EPYC).", "a search of cuts and their faces on the learned potential PET-MAD (52 atoms): 891 s on 16 vCPUs (AMD EPYC).", "r²SCAN+rVV10 relaxation of a slab, in VASP, 6 runs (52 atoms): 2,714 to 7,876 s each on 32 vCPUs (AMD EPYC).", "r²SCAN+rVV10 trial of moments, in VASP (52 atoms): 1,768 s on 32 vCPUs (AMD EPYC).", "r²SCAN+rVV10 relaxation of a slab, from a shake, in VASP (52 atoms): 10,218 s on 32 vCPUs (AMD EPYC).", "r²SCAN+rVV10 single point of a slab, in VASP, 5 runs (52 atoms): 459 to 2,886 s each on 32 vCPUs (AMD EPYC, Intel Xeon).", "r²SCAN+rVV10 single point of the closed cell, in VASP (52 atoms): 1,367 s on 32 vCPUs (Intel Xeon).", "r²SCAN+rVV10 single point of a partly opened cut, in VASP, 11 runs (52 atoms): 662 to 1,203 s each on 32 vCPUs (AMD EPYC, Intel Xeon).", "rev-vdW-DF2 relaxation of the crystal, in VASP (4 atoms): 68 s on 16 vCPUs (AMD EPYC).", "rev-vdW-DF2 single point of the closed cell, in VASP (52 atoms): 621 s on 32 vCPUs (Intel Xeon).", "rev-vdW-DF2 single point of a slab, in VASP, 2 runs (52 atoms): 564 to 1,148 s each on 32 vCPUs (AMD EPYC).", "rev-vdW-DF2 single point of a partly opened cut, in VASP (52 atoms): 764 s on 32 vCPUs (AMD EPYC).", "optB88-vdW relaxation of the crystal, in VASP (4 atoms): 70 s on 16 vCPUs (AMD EPYC).", "optB88-vdW single point of the closed cell, in VASP (52 atoms): 530 s on 32 vCPUs (Intel Xeon).", "optB88-vdW single point of a slab, in VASP, 2 runs (52 atoms): 654 to 999 s each on 32 vCPUs (AMD EPYC, Intel Xeon).", "optB88-vdW single point of a partly opened cut, in VASP (52 atoms): 841 s on 32 vCPUs (AMD EPYC).", "r²SCAN+rVV10 phonons and stiffness of the unstrained crystal, in VASP (32 atoms): 1,464 s on 32 vCPUs (AMD EPYC)."]}